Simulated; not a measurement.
{"reaction": "YCl3 + HI → YCl2I + HCl", "what": "Protolysis in the gas: the I of HI takes the place of Cl on Y, and that leaves with its H.", "about": "One reaction of two uncharged molecules in the gas. The first is a precursor for atomic layer or chemical vapour deposition, a fragment of one or the product of its earlier exchanges, and the other a co-reactant, etchant, by-product or radical that it may meet. Such reactions run where doses overlap, and are only analogues of those on a surface. The reaction was listed by rule, so the same pair may react faster in another way, and its molecules may never have been made. Each is taken as a monomer, though some, such as BH3 and many of Al's, dimerise. Formulas show which atoms are joined, and no multiple bonds.", "method": {"program": "PySCF 2.15.1, in Gaussian basis sets with density fitting. Elements beyond Kr have scalar-relativistic core potentials, and lighter ones no relativity.", "search": "The learned potential OrbMol-v2 searched each molecule's shapes, conformers and spins. It sought the path from random guesses with the bonds half made, and by drawing the free molecules together, and followed each saddle down on both sides. Isomers of one complex are taken to interconvert freely.", "structures": "The lowest few forms of each molecule and the lowest path's saddles were relaxed in ωB97X-D3(BJ), in def2-TZVP with def2-SVP on C and H. So were that path's intermediates, and the reactants' complex and the deepest one where the potential binds them by over 34 kJ/mol, in one whole spin. That functional also gave the harmonic vibrations (by finite differences), the dipoles, the Mayer bond orders and the Hirshfeld charges, whose free atoms are spherical, spin-restricted Hartree–Fock ones.", "energies": "Single points on those structures in def2-TZVPD, with no counterpoise correction. ωB97M-V is the main method, and each molecule has the spin that is lowest in it. Open shells are unrestricted, and so is a singlet saddle, pair's complex or molecule with a partly filled d shell, where ωB97X-D3(BJ) finds that lower. Those states were tested for stability only in that functional, from which the others start. The d⁰ molecules of Cr, Ru and Os were tested too, unless a doubt says otherwise, but are taken as open shells only where all four functionals prefer that by 8 kJ/mol or more, since exact exchange favours it. Other singlet molecules are restricted and untested. r²SCAN has no exact exchange, and usually puts barriers too low. Spin–orbit coupling is left out, but for the levels of free O, OH and halogen atoms, which are from separate first-order PBE0 runs in our DFT code.", "CCSD(T)": "On restricted Hartree–Fock orbitals with a frozen core, in def2-TZVPP, plus MP2's change on going to def2-QZVPP. It isn't extrapolated to a complete basis. Transition metals' outer s and p shells, and the d shells of Ga to Br and In to I, are correlated in these valence bases with no counterpoise correction, which overbinds their saddles and complexes (by up to 26 kJ/mol, or 39%, in a few tests in MP2).", "thermal_terms": "Ideal gases at 1 bar, of rigid rotors with unscaled harmonic vibrations, each in one conformer. The entropy of modes under about 100 cm⁻¹ is damped by Grimme's formula. All the methods share these terms.", "rates": "Transition-state theory from the free reactants over each saddle, with Eckart's tunnelling. That is in series with their meeting, as hard spheres 5 Å across, and with the products' parting, by detailed balance with such a meeting (or for a single product, with its falling apart at kT/h). They're forward rates, in the limit of high pressure, with any complex in a steady state. An error of 10 kJ/mol changes one eightfold at 300 °C. The shared entropies' error can be tenfold too, and isn't in the spread."}, "known_errors": ["Against measurements on small molecules, ωB97M-V missed three of our five marks. Its reaction enthalpies are off by 7 kJ/mol on average (8%) in 27 cases with no transition metal, which passed, and by 20 (24%) in 14 with one, which missed. Its 16 rates of abstraction are off threefold on average, which passed. Its 12 other rates are off twentyfold, and their changes between like cases by 106%, which missed. The worst are its only two of transition metals: Ti(NMe2)4 with NH3 is ten million times too slow, for no known reason, and Fe(CO)4 with H2, which changes spin, 20,000 times too fast. Its 20 activation energies are off by 7 kJ/mol (42%), which missed. In that order CCSD(T), which lacks that Ti case, is off by 6%, 16%, elevenfold, eightfold and 21%. Four more cases have no calculated rate. Nearly all the rates are of silanes and germanes, and none is of Mo, W, Ru, Rh or Ir, nor of an exchange between centres, a silylation, an addition to an oxo or a transfer of O.", "In 47 random cases with a rate, most of them small, a separate search from other random starts gave one over ten times higher in 1 (2%), by 300,000 times, and over ten times lower in 2.", "DFT refines only the potential's lowest saddle for a stage, unless that fails. "], "molecules": {"YCl3": {"spin": "singlet", "reacting_bonds": ["Y–Cl 2.43 Å, order 1.02"], "charges_e": ["Y +0.87"], "dipole_D": 0.06, "symmetry_number": 6}, "HI": {"spin": "singlet", "reacting_bonds": ["H–I 1.61 Å, order 0.99"], "dipole_D": 0.51, "symmetry_number": 1}, "YCl2I": {"spin": "singlet", "reacting_bonds": ["Y–I 2.77 Å, order 1.07"], "charges_e": ["Y +0.80"], "dipole_D": 0.11, "symmetry_number": 2}, "HCl": {"spin": "singlet", "reacting_bonds": ["H–Cl 1.28 Å, order 0.99"], "dipole_D": 1.26, "symmetry_number": 1}}, "reaction_enthalpy_at_298_K_kJ_mol": {"ωB97M-V": 9.4, "PW6B95-D3(BJ)": 7.1, "PBE0-D3(BJ)": 5.4, "r²SCAN-D4": 9.3, "CCSD(T)": 5.7, "range": "4.0 kJ/mol, of values near zero", "signs": "agree"}, "of_which_zero_point_kJ_mol": 2.6, "reaction_entropy_at_298_K_J_mol_K": 5.4, "ωB97M-V_reaction_free_energy_at_1_bar_kJ_mol": {"100 °C": 7.4, "200 °C": 7.0, "300 °C": 6.6, "400 °C": 6.3}, "paths": [{"whole_spin": "singlet", "tries": 64, "path": "The lowest found. A lower one may exist.", "stages": [{"no_barrier": "On the potential the free reactants can fall together into the products' complex with no barrier. ωB97X-D3(BJ) single points at 20 places on that approach, from +0 to -85 kJ/mol over those molecules in their lowest spins, show none over 4 kJ/mol, though one between two of them wouldn't show, and that functional and basis tend to bind more than ωB97M-V does."}], "lowest_complexes_found": [{"what": "the products' complex", "enthalpy_over_the_free_reactants_at_298_K_kJ_mol": {"ωB97M-V": -51.1, "PW6B95-D3(BJ)": -53.5, "PBE0-D3(BJ)": -59.6, "r²SCAN-D4": -56.9, "range": "8.5 kJ/mol, 15% of their mean size", "signs": "agree"}, "entropy_at_298_K_J_mol_K": -124.0, "parting": ["Y–Cl 2.76 Å, order 0.39", "H–I 2.57 Å, order 0.11"], "forming": ["Y–I 2.82 Å, order 0.88", "H–Cl 1.32 Å, order 0.84"], "charge_on_the_first_reactants_atoms_e": 0.08}, {"what": "the reactants' complex", "enthalpy_over_the_free_reactants_at_298_K_kJ_mol": {"ωB97M-V": -52.2, "PW6B95-D3(BJ)": -52.8, "PBE0-D3(BJ)": -54.2, "r²SCAN-D4": -52.6, "range": "2.0 kJ/mol, 4% of their mean size", "signs": "agree"}, "entropy_at_298_K_J_mol_K": -109.5, "parting": ["Y–Cl 2.46 Å, order 0.97", "H–I 1.61 Å, order 0.95"], "forming": ["Y–I 3.06 Å, order 0.38", "H–Cl 3.11 Å, order 0.00"], "charge_on_the_first_reactants_atoms_e": -0.33}]}], "rates": {"no_saddle": "The methods enter only by the reaction's free energy, so their agreement says nothing of the rate's error.", "°C": [100, 200, 300, 400], "log10_rate_constant_cm3_per_molecule_and_s": {"ωB97M-V": [-10.5, -10.2, -10.1, -9.9], "PW6B95-D3(BJ)": [-10.2, -10.1, -9.9, -9.8], "PBE0-D3(BJ)": [-10.1, -9.9, -9.8, -9.8], "r²SCAN-D4": [-10.5, -10.2, -10.1, -9.9], "CCSD(T)": [-10.1, -9.9, -9.8, -9.8], "range": [0.4, 0.3, 0.3, 0.1]}, "ωB97M-V_log10_chance_per_collision": [-0.9, -0.7, -0.6, -0.5], "ωB97M-V_limited_at_300_°C_by": "the products' parting, so this is only a ceiling, and the need to line up can make the real rate far lower"}, "run_times": ["search over shapes, conformers and spins, with the learned potential OrbMol-v2, 4 runs (2 to 4 atoms): 7 to 27 s each on 4 vCPUs (AMD EPYC, Intel Xeon).", "ωB97X-D3(BJ) relaxations and vibrations, and single points in four functionals, in PySCF, 2 runs (4 atoms): 78 to 85 s each on 8 vCPUs (AMD EPYC, Intel Xeon).", "ωB97X-D3(BJ) relaxations and vibrations, and single points in four functionals, in PySCF, 2 runs (2 atoms): 8 to 11 s each on 4 vCPUs (AMD EPYC).", "search for a reaction's path, with the learned potential OrbMol-v2 (6 atoms): 93 s on 16 vCPUs (AMD EPYC).", "ωB97X-D3(BJ) single points along a path, in PySCF (6 atoms): 166 s on 8 vCPUs (AMD EPYC).", "ωB97X-D3(BJ) relaxation of a complex, its vibrations, and single points in four functionals, in PySCF, 2 runs (6 atoms): 171 to 465 s each on 8 vCPUs (AMD EPYC, Intel Xeon).", "CCSD(T) in a triple-zeta basis, and MP2 in that and a quadruple-zeta one, in PySCF, 2 runs (4 atoms): 117 to 235 s each on 8 vCPUs (AMD EPYC, Intel Xeon).", "CCSD(T) in a triple-zeta basis, and MP2 in that and a quadruple-zeta one, in PySCF, 2 runs (2 atoms): 4 to 5 s each on 4 vCPUs (AMD EPYC)."]}